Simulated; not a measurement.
{"formula": "KNd(NH2)4", "space_group": "C2/c", "property": "refractive index and optical absorption", "method": {"name": "r²SCAN by independent particles, moved to HSE06's gap, without excitons, local fields, phonons or spin–orbit coupling", "program": "our DFT code", "known_error": "We have no test with 4f electrons held in the core, and in our tests on 54 other crystals with direct gaps over 1.2 eV, it missed the refractive index measured below the gap by 3% on average."}, "notes": ["The 4f electrons of Nd are held in the core, so every transition from or to them is missing, and the real crystal can absorb light below these onsets.", "The remaining notes are on the crystal's structure and ground state.", "Nd is calculated as trivalent, with its 4f electrons held in the core, so their moment and levels are left out. Its PAW file is pslibrary's, regenerated with an added f projector that was set by agreement with VASP.", "The gap in r²SCAN is usually too narrow, but the 4f levels that are left out, above all Pr's and Tb's, can really lie inside a wide gap, and make the real one narrower still."], "structure": {"cell": {"a": 7.38, "b": 16.888, "c": 6.1, "beta": 120.84}, "sites": [["K", "4e", 0, 0.1935, 0.25], ["Nd", "4e", 0, 0.4302, 0.25], ["N", "8f", 0.2195, 0.3297, 0.2071], ["N", "8f", 0.2199, 0.4521, 0.7201], ["H", "8f", 0.1334, 0.0232, 0.1971], ["H", "8f", 0.131, 0.1576, 0.7505], ["H", "8f", 0.1564, 0.3023, 0.0339], ["H", "8f", 0.223, 0.4164, 0.8573]], "relaxed_in": "r²SCAN", "starting_structure": "a guess, made by putting other elements into another crystal's structure, and relaxing or resizing it with learned potentials"}, "values": {"refractive_index_at_long_wavelengths": 1.66, "electronic_permittivity": 2.75, "refractive_index_at_589_nm": 1.69, "refractive_index_at_589_nm_by_polarisation": {"at 49° from a": 1.66, "at 18° from c": 1.7, "along b": 1.71}, "birefringence_at_long_wavelengths": 0.036, "birefringence_at_589_nm": 0.046, "abbe_number": 31, "onset_of_direct_absorption_at_1_per_μm_eV": 4.32, "onset_above_band_gap_eV": 0.21, "onset_of_direct_absorption_at_10_per_μm_eV": 5.46, "direct_absorption_at_589_nm_per_μm": 0, "efficiency_of_an_ideal_solar_cell_0.5_μm_thick_by_direct_absorption_percent": 0.0}, "ground_state": {"method": "r²SCAN", "program": "our DFT code", "energy_above_hull_meV_per_atom": 0, "magnetic_order_without_4f_moments": "none"}, "notes_on_the_results": {"notes": ["Every transition is moved up by 0.92 eV, which makes the least direct gap 4.20 eV, as in HSE06. The band gap in HSE06 is 4.11 eV, and without phonons nothing is absorbed between the two.", "The transition across r²SCAN's least direct gap, at Γ, is forbidden or nearly so: its Kane energy 2|p|²/m is under 0.01 eV. The first transition at that point whose mean Kane energy is 1 eV or more lies 0.11 eV higher.", "Some polarisation reaches 1 per μm at 4.30 eV, and at 4.53 eV all of them do, a spread of 0.23 eV. The first polarisation lies perpendicular to the ab plane and the last nearly perpendicular to the bc plane, 68° apart.", "Up to 11 eV, the mean ε₂, smoothed by 0.1 eV, has peaks of 2.3 at 6.1 eV and 3.0 at 10.3 eV.", "The onsets share the error of HSE06's gap. In our tests on crystals other than halides to which it gave 4 to 6 eV, HSE06 missed 14 measured band gaps by 0.4 eV on average, nearly always too narrow, and 28 edges of absorption by as much, either way."]}, "run_times": {"this_property": ["Our DFT code, HSE06 single point with band energies (28 atoms, 20 k-points, bands at 4 k-points): 1.9 min on 16 vCPUs (Intel Xeon).", "Our DFT code, r²SCAN single point with independent-particle optics (28 atoms, 48 k-points, 24-point k-mesh for the optics, 133 bands, k·p interpolation between the k-points): 2.7 min on 4 vCPUs (Intel Xeon).", "Our DFT code, r²SCAN single point with independent-particle optics (28 atoms, 48 k-points, 1 k-point for the optics, 52 empty bands): 53 s on 4 vCPUs (Intel Xeon).", "Together these used 45 vCPU-minutes."]}}